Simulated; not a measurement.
{"title": "Ordered monolayers of R–SH (R = phenyl) on bare monoclinic ZrO₂(001)", "method": "Plane-wave PAW DFT in VASP 6.6.1, at 0 K with no vibrations. rev-vdW-DF2 relaxed the structures, and r²SCAN+rVV10, optB88-vdW and BEEF-vdW are single points on those. The three vdW-DFs use VASP's recommended PAW datasets at 500 eV, and r²SCAN+rVV10 harder ones at 600 eV. The single points have real-space projectors, a dipole correction and on a metal a finer mesh of k-points than the relaxations. Smearing is Gaussian, of 0.15 eV on a metal and otherwise 0.03, and energies are extrapolated to none. At each density, rigid molecules with extended chains were packed from random starts, the learned potential PET-MAD-S with D3 relaxed and varied the best of those, and DFT relaxed the lowest few. The free molecule is the lowest of up to four conformers, with its chain extended. A second search on the potential began from the lowest arrangements of the heads and their protons that it had found with ethyl tails.", "known_errors": "This kind of calculation missed our marks against measured monolayers, each of which was compared at its measured density, or else at the one with the lowest energy per molecule. For 33 layers the change of work function was off by 0.5 to 0.6 eV (69 to 87%, by the functional), mostly too negative, which is about as poor as guessing one value. Only 8 of those were measured from a clean face, and there rev-vdW-DF2 was off by 0.4 eV (56%). The tilts of 22 were off by 23° (109%), mostly too large. The thicknesses of 13 were off by 18%, and the densities of 18 by 19%, both mostly too small. The energies are unchecked. A second, harder search of 55 random layers found a packing over 0.1 eV lower for 3 of them, by up to 0.3 eV (16%). It moved their changes of work function, which depend strongly on the packing, by about 0.14 eV (12%) on average, and by up to 1.6 eV. Finer k-points moved 16 layers' energies by at most 0.02 eV (0.3% on average). The layer is a perfect crystal with at most three molecules in its cell, on a flat face. So small a cell can space the heads unevenly, which overstates a layer's crowding. A real layer has disordered chains, domains and pinholes, and may rebuild the face, as thiolates do on Cu, Ag and Au by binding adatoms. The search started from the stated form of the head, with acidic protons free to move, so another form may be lower. No barrier to forming the layer, or to its falling apart, was calculated. The energies leave out the entropy that a gas loses on binding, and any solvent, so they don't by themselves say which density forms. ", "face": {"name": "bare monoclinic ZrO₂(001)", "made": "The slab was cut from the bulk crystal, with 4 trilayers, of which the lowest is held. Its back is bare and relaxed. It keeps the lattice constants of r²SCAN+rVV10, and was relaxed again in each layer's own cell.", "reference": "In some cells the clean face takes another form, which in rev-vdW-DF2 lowers its energy by 0.14 eV per nm², and changes its work function by +0.34 eV. The energies and changes of work function all count from that form, whose gain per area and vacuum level are from runs in one such cell."}, "molecule": {"formula": "C₆H₆S", "smiles": "Sc1ccccc1", "R": "phenyl"}, "equation": "R–SH → RS* + H*", "notation": "* marks what is on the face, and a negative energy is downhill from the clean face and the gas. The H* is on one of the face's anions. A tilt is from the face's normal, and the thickness runs from the clean face's highest atom to each molecule's highest, both other than H, and is averaged over the cell's molecules. The change of work function is that of the vacuum level over the face, against that under the slab. It leaves out band bending.", "layers": [{"molecules_per_nm²": 3.73, "area_per_molecule_Å²": 26.8, "molecules_in_the_cell": 1, "k_points": "3×3", "energy_of_the_equation_per_molecule_eV": {"rev-vdW-DF2": -1.54, "r²SCAN+rVV10": -1.76, "optB88-vdW": -1.73, "BEEF-vdW": -0.96}, "energy_per_area_in_rev-vdW-DF2_eV_per_nm²": -5.7, "change_of_work_function_eV": {"rev-vdW-DF2": -1.41, "r²SCAN+rVV10": -1.4, "optB88-vdW": -1.4, "BEEF-vdW": -1.32}, "tilt_of_each_tail_degrees": [50], "thickness_Å": 4.4, "each_molecule's_bonds_to_the_face_Å": ["S–Zr 2.64, S–Zr 3.09"], "packings_relaxed_with_the_potential": 154, "DFT's_other_packings_above_it_eV_per_molecule": [0.05, 0.07, 0.15]}, {"molecules_per_nm²": 2.48, "area_per_molecule_Å²": 40.2, "molecules_in_the_cell": 2, "k_points": "2×3", "energy_of_the_equation_per_molecule_eV": {"rev-vdW-DF2": -1.7, "r²SCAN+rVV10": -1.92, "optB88-vdW": -1.89, "BEEF-vdW": -1.23}, "energy_per_area_in_rev-vdW-DF2_eV_per_nm²": -4.2, "change_of_work_function_eV": {"rev-vdW-DF2": -1.08, "r²SCAN+rVV10": -1.07, "optB88-vdW": -1.08, "BEEF-vdW": -1.02}, "tilt_of_each_tail_degrees": [63, 49], "thickness_Å": 3.7, "each_molecule's_bonds_to_the_face_Å": ["S–Zr 2.61, S–Zr 3.07", "S–Zr 2.64, S–Zr 2.92"], "packings_relaxed_with_the_potential": 317, "DFT's_other_packings_above_it_eV_per_molecule": [0.01, 0.1, 0.1]}], "between_the_densities": {"molecules_per_nm²_with_the_lowest_energy_per_molecule": {"rev-vdW-DF2": 2.48, "r²SCAN+rVV10": 2.48, "optB88-vdW": 2.48, "BEEF-vdW": 2.48}, "one_density_is_within_0.05_eV_of_the_lowest_in_every_method": true, "energy_of_each_added_molecule_eV": {"from 2.48 to 3.73 per nm²": {"rev-vdW-DF2": -1.2, "r²SCAN+rVV10": -1.4, "optB88-vdW": -1.4, "BEEF-vdW": -0.4}}, "note": "An added molecule's energy is a small difference between two layers, which magnifies their errors several times."}, "structure_of_one_layer": {"molecules_per_nm²": 3.73, "cell_Å": [[5.128, 0.0, 0.0], [0.0, 5.232, 0.0], [0.0, 0.0, 36.0]], "atoms_Å": ["O 4.07 3.73 1.00 held", "O 1.31 1.07 1.24 held", "Zr 2.83 5.00 1.90 held", "Zr 0.12 2.43 2.08 held", "O 1.55 3.73 2.69 held", "O 3.70 1.30 2.99 held", "O 3.97 3.99 3.60", "O 0.92 1.60 4.01", "Zr 2.52 2.83 4.51", "Zr 4.81 0.21 4.84", "O 1.28 4.21 5.31", "O 3.24 1.30 5.78", "O 3.66 3.86 6.22", "O 0.48 0.97 6.74", "Zr 2.12 5.00 7.16", "Zr 4.37 2.37 7.54", "O 0.90 3.58 7.95", "O 2.85 1.24 8.46", "O 3.27 3.92 8.89", "O 0.06 1.68 9.48", "Zr 1.65 2.90 9.87", "Zr 4.05 0.12 10.14", "O 0.58 4.36 10.60", "O 2.59 1.42 11.04", "S -2.05 -1.05 12.29", "C -0.84 -1.85 13.31", "C -0.66 -1.33 14.60", "C 0.25 -1.91 15.48", "C 0.97 -3.05 15.11", "C 0.79 -3.59 13.84", "C -0.09 -2.98 12.94", "H -1.23 -0.45 14.90", "H 0.39 -1.47 16.47", "H 1.67 -3.51 15.81", "H 1.32 -4.50 13.54", "H -0.20 -3.37 11.93", "H 2.54 1.42 12.02"]}, "run_times": ["rev-vdW-DF2 relaxation of a molecule in VASP, with the learned potential PET-MAD-S choosing the steps (13 atoms): 258 s on 32 vCPUs (AMD EPYC).", "single points of a molecule in VASP, in rev-vdW-DF2, optB88-vdW, BEEF-vdW (13 atoms): 193 s on 32 vCPUs (AMD EPYC).", "single points of a molecule in VASP, in r²SCAN+rVV10 (13 atoms): 223 s on 32 vCPUs (AMD EPYC).", "search over packings with the learned potential PET-MAD-S and D3, 6 runs (33 to 37 atoms): 112 to 238 s each on 16 vCPUs (AMD EPYC, Intel Xeon).", "rev-vdW-DF2 relaxation in VASP, with the learned potential PET-MAD-S choosing the steps, 6 runs (24 to 37 atoms): 248 to 439 s each on 16 vCPUs (AMD EPYC, Intel Xeon).", "single points in VASP, in rev-vdW-DF2, optB88-vdW, BEEF-vdW, 2 runs (24 to 37 atoms): 379 to 408 s each on 16 vCPUs (AMD EPYC).", "single points in VASP, in r²SCAN+rVV10, 4 runs (24 to 98 atoms): 184 to 1,395 s each on 32 vCPUs (AMD EPYC, Intel Xeon).", "single points in VASP, in rev-vdW-DF2, with spin (37 atoms): 219 s on 16 vCPUs (Intel Xeon).", "search over packings with the learned potential PET-MAD-S and D3, 6 runs (90 to 98 atoms): 479 to 678 s each on 32 vCPUs (AMD EPYC, Intel Xeon).", "rev-vdW-DF2 relaxation in VASP, with the learned potential PET-MAD-S choosing the steps, 6 runs (72 to 98 atoms): 737 to 1,614 s each on 32 vCPUs (AMD EPYC, Intel Xeon).", "single points in VASP, in rev-vdW-DF2, optB88-vdW, BEEF-vdW, 2 runs (72 to 98 atoms): 772 to 792 s each on 32 vCPUs (AMD EPYC, Intel Xeon).", "single points in VASP, in rev-vdW-DF2, with spin (98 atoms): 1,047 s on 32 vCPUs (AMD EPYC)."]}